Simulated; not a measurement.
{"formula": "Y3Sc2S7", "space_group": "Cm", "property": "Bader charges", "method": {"name": "r²SCAN, with Bader's analysis of the density", "program": "our DFT code", "known_error": "In our tests on over 100 crystals, our DFT code's and VASP's mean charges of an element differed by 0.01 e in the median, and by about 0.3 e at most, in perchlorates, where our DFT code's match a calculation with all the electrons."}, "notes": ["Sites are numbered by element in the order of the structure's list, and are given only where an element's atoms differ by 0.05 e or more.", "A Bader charge is not an oxidation state: in a salt it's usually smaller, and in an alloy it also counts how the atoms share the space.", "Our own script averages the atoms' charges, and gives any maximum of the density on a bond between two like atoms of a non-metal or metalloid to those atoms.", "Electrons between the atoms, as in an electride, count as an atom's unless the density has a maximum there."], "caution": "The crystal's structure or ground state is in some doubt; see the notes after the results.", "values": {"mean_charges_e": {"Y": 2.0, "Sc": 1.82, "S": -1.38}, "charges_of_unlike_sites_e": {"Y1": 1.95, "Y2": 2.01, "Y3": 2.02, "S1": -1.4, "S2": -1.37, "S3": -1.41, "S4": -1.38, "S5": -1.41, "S6": -1.34, "S7": -1.32}, "mean_basin_volumes_Å3": {"Y": 14.5, "Sc": 10.4, "S": 27.3}}, "structure": {"cell": {"a": 12.38, "b": 3.736, "c": 11.398, "beta": 104.43}, "sites": [["Y", "2a", 0, 0, 0], ["Y", "2a", 0.1872, 0, 0.7592], ["Y", "2a", 0.5855, 0, 0.383], ["Sc", "2a", 0.7773, 0, 0.156], ["Sc", "2a", 0.8863, 0, 0.5721], ["S", "2a", 0.1541, 0, 0.2216], ["S", "2a", 0.2335, 0, 0.5239], ["S", "2a", 0.3868, 0, 0.0858], ["S", "2a", 0.5386, 0, 0.6223], ["S", "2a", 0.6362, 0, 0.9336], ["S", "2a", 0.8526, 0, 0.7832], ["S", "2a", 0.9198, 0, 0.3609]], "relaxed_in": "r²SCAN", "starting_structure": "a guess, made by putting other elements into another crystal's structure, and relaxing or resizing it with learned potentials"}, "ground_state": {"method": "r²SCAN", "program": "our DFT code", "energy_above_hull_meV_per_atom": 6, "magnetic_order": "none"}, "notes_on_the_results": {"notes": ["The remaining notes are on the crystal's structure and ground state.", "Learned potentials relaxed some other structures of this formula and put them higher, and DFT didn't calculate them, so one may still be lower."]}, "run_times": {"this_property": ["Our DFT code, r²SCAN single point with Bader charges (12 atoms, 432 k-points): 20 s on 16 vCPUs (AMD EPYC)."]}}